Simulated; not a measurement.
{"property": "nucleation of a metal on a surface: a small cluster, flat against heaped", "metal": "Ta", "atoms": 5, "substrate": "α-cristobalite SiO₂(101) with 2.4 OSiMe₃ and 2.4 OH per nm²", "series": ["Ta clusters on α-cristobalite SiO₂(101) with 2.4 OSiMe₃ and 2.4 OH per nm², by the number of atoms", "Clusters of 5 atoms on α-cristobalite SiO₂(101) with 2.4 OSiMe₃ and 2.4 OH per nm², by the metal", "Clusters of 5 Ta atoms, by the substrate"], "slab": "The slab was cut from the bulk crystal, with two sheets of tetrahedra. Its lowest layers are held at the bulk's places, and their cut bonds are capped with H. Its top was annealed with the learned potential PET-MAD-S 1.6, and r²SCAN+rVV10 then chose among several forms. SiMe₃ took the place of H in half of the silanols. Its cell has 160 atoms. The groups are crowded, and this is one of several ways to place them.", "method": "Plane-wave PAW DFT, with a dipole correction, a 2×2 k-mesh and 0.03 eV of Gaussian smearing, from which the energies are extrapolated to none. r²SCAN+rVV10 (cutoff 570 eV) chose the structures. PBEsol (510 eV) and rev-vdW-DF2 (510 eV) relaxed those again wherever they give a value, with no wider search. All are on r²SCAN+rVV10's lattice. In the DFT code each final energy had a search for lower electronic states with collinear spins, which doesn't try every magnetic order. There is no spin–orbit, zero-point or thermal term, and no vibrations were calculated. The free atom is in each method's lowest state, which needn't be the real atom's.", "search": "The learned potentials PET-MAD-S v1.6.0 and PET-OMat-S v1.0.0 (with D3) and a third one relaxed 570 random, grown and altered starts, some of them as deep as the lone adatom, and any that split or came within 4.3 Å of its periodic image was dropped. r²SCAN+rVV10 at 450 eV on a 1×1 k-mesh shifted off Γ began to relax 39 of their low structures, and went on with 14, of which 9 had the full settings. A potential also chose some of the relaxations' steps, but every structure here ends on DFT's own forces (at most 0.06 eV/Å, or 0.08 in the other relaxed methods).", "definitions": "A cluster is heaped if an atom sits on top of others, or stands over 1.2 Å above one and clearly further from the slab, so an upright one counts. Any other is called flat, and can be tilted, puckered or even three-dimensional. Either may be a saddle. One under which a bond of the slab has parted counts apart, as reacted. Reactions, alloying and defects weren't searched for. But for their difference, the energies are of the lower of flat and heaped, and a positive binding is a gain.", "known_errors": "This method missed our own marks against measurements. In r²SCAN+rVV10, dimers' binding on metals had a median error of 47% (0.09 eV; always guessing the measured median gives 34%), too strong in 6 of 14, with the right sign in 10 of 11 changes over 0.1 eV. Lone atoms' binding, nearly all on metals, had a median error of 26% (0.53 eV; always guessing the measured median gives 15%), too strong in 21 of 26, with the right sign in 48 of 62 changes over 0.1 eV. Whether the flat cluster of six is the lower gave the observed wetting in 50 of 59 pairs, and wrongly said 'wets' in 9 and 'does not wet' in 0, while guessing that metals alone are wetted gets 50. No nitride, silica or passivated face was among these. A search of twice the effort from another seed, on 25 random pairs of this sort, ended over 0.1 eV lower for 8 of 129 structures and as much higher for 1 (by at most 1.2 eV, or 11% of that one's binding against free atoms). It found 6 forms that the first hadn't, and missed 3. With a denser mesh (and a metal one layer thicker) or a wider sheet, the binding per atom of 12 clusters of four against free atoms moved by at most 0.09 eV (2%). Heaped less flat moved by at most 0.11 eV (10% of its mean size), but for one case whose new search missed the lowest heap, by 2.0 eV.", "doubts": ["Some of these results are doubtful; see the notes after them."], "note": "Its flat form's atoms differ in height by 1.5 Å, so that form isn't a level layer.", "energies_eV": {"heaped less flat, for the whole cluster (positive if flat is lower)": {"r²SCAN+rVV10": -2.6, "PBEsol": -2.54}, "binding per atom, against lone adatoms": {"r²SCAN+rVV10": 4.08, "PBEsol": 4.76, "rev-vdW-DF2": 4.45}, "binding of the last atom, against a lone adatom": {"r²SCAN+rVV10": 5.9, "PBEsol": 6.46, "rev-vdW-DF2": 6.19}, "energy per atom over the bulk metal": {"r²SCAN+rVV10": 3.38, "PBEsol": 3.32, "rev-vdW-DF2": 3.14}, "binding per atom, against free atoms": {"r²SCAN+rVV10": 4.92, "PBEsol": 5.61, "rev-vdW-DF2": 5.12}, "binding against two clusters, of 3 and 2 atoms": {"r²SCAN+rVV10": 6.44, "rev-vdW-DF2": 7.03}}, "agreement_on_the_sign": {"heaped less flat, for the whole cluster (positive if flat is lower)": "all 2 methods agree", "binding per atom, against lone adatoms": "all 3 methods agree"}, "changes_of_form": ["In rev-vdW-DF2 the flat cluster reacted with the surface."], "reacted_over_the_lowest_intact_in_r²SCAN+rVV10_eV": -6.07, "structures_in_r²SCAN+rVV10": {"surface_cell_ang": [[12.86, 0.0], [-2.05, 12.69]], "flat": {"shape": "planar", "raised_atoms": 0, "distances_between_neighbours_ang": [2.4, 2.44, 2.46, 2.51, 2.66, 2.72, 2.8], "each_atom's_nearest_in_the_slab_ang": ["O 2.09, H 2.28", "H 2.26, H 2.49, C 2.67, O 2.93", "H 2.33, H 2.54, O 2.58, C 2.85", "H 2.01, O 2.26, O 2.50, Si 2.50, C 2.59", "O 2.53"], "heights_over_the_clean_slab's_highest_atom_but_H_ang": [-1.95, -1.69, -2.28, -2.85, -1.34], "largest_move_of_a_slab_atom_but_H_ang": 2.22, "bader_charge_e": 1.67, "atoms'_Hirshfeld_moments_muB": [0.0, 0.3, -0.5, 0.4, 0.7], "moment_of_the_cell_muB": 1.0, "highest_filled_and_lowest_empty_level_on_the_mesh_from_the_vacuum_eV": [-2.42, -1.64], "binding_within_the_cluster_lifted_off_and_frozen_eV": 18.38, "binding_of_that_frozen_cluster_to_the_slab_eV": 3.63, "distance_to_its_periodic_image_ang": 8.7, "atoms_from_its_middle_ang": ["Ta 0.51 1.00 0.07", "Ta -1.67 -0.49 0.33", "Ta 0.38 -1.69 -0.26", "Ta 2.54 -0.70 -0.83", "Ta -1.76 1.89 0.68"], "nearest_slab_atoms_ang": ["H 2.94 -0.96 1.13", "O 0.53 1.94 -1.79", "H -3.12 -0.67 2.06", "O 2.14 -1.13 -3.01", "H 1.80 1.76 1.79", "H -0.14 -3.00 1.59", "H 2.07 2.82 0.34", "H -2.56 -2.36 1.72", "O 4.44 -2.27 -1.26", "Si 1.14 0.42 -2.58", "O -2.44 3.53 -1.12", "H 1.27 -3.81 0.81", "O 0.68 -3.31 -2.25", "C 3.90 -0.35 1.35", "C -3.44 -1.73 1.90", "H -0.31 2.27 -2.14", "C 2.54 2.37 1.23", "H 4.09 -2.91 -0.61", "C 0.39 -3.98 1.44", "O 4.54 1.43 -0.78", "O -2.82 -0.43 -2.37", "H 4.77 -0.99 1.17", "H -2.45 4.43 -0.78", "Si 4.11 1.43 0.82", "O -4.20 -2.05 -0.89", "Si 1.76 -2.66 -3.32", "H -3.10 4.98 0.99", "H -4.90 0.54 0.44"]}, "heaped": {"shape": "three-dimensional", "raised_atoms": 2, "distances_between_neighbours_ang": [2.5, 2.5, 2.52, 2.53, 2.54, 2.6, 2.67, 2.82, 2.95], "each_atom's_nearest_in_the_slab_ang": ["O 2.20", "O 2.10, H 2.14, H 2.32", "H 2.45", "H 2.73", "H 2.99, H 3.02, H 3.43"], "heights_over_the_clean_slab's_highest_atom_but_H_ang": [-2.69, -1.9, -2.24, -0.23, -0.5], "largest_move_of_a_slab_atom_but_H_ang": 2.46, "bader_charge_e": 1.28, "atoms'_Hirshfeld_moments_muB": [0.3, 0.0, 0.1, 0.2, 0.4], "moment_of_the_cell_muB": 1.0, "highest_filled_and_lowest_empty_level_on_the_mesh_from_the_vacuum_eV": [-2.76, -1.97], "binding_within_the_cluster_lifted_off_and_frozen_eV": 21.89, "binding_of_that_frozen_cluster_to_the_slab_eV": 2.71, "distance_to_its_periodic_image_ang": 10.3, "atoms_from_its_middle_ang": ["Ta 1.45 -0.78 -1.18", "Ta 0.61 1.49 -0.39", "Ta -1.11 -0.88 -0.73", "Ta 0.42 -0.77 1.28", "Ta -1.38 0.93 1.01"], "nearest_slab_atoms_ang": ["O -0.07 2.27 -2.22", "H 2.40 1.82 0.75", "O 1.43 -0.82 -3.38", "H 1.86 3.42 -0.08", "H -2.60 -2.37 0.51", "Si 0.58 0.78 -3.00", "O 3.63 -1.96 -1.92", "C 2.50 2.93 0.68", "H -0.12 -3.45 1.45", "H 0.17 3.11 -2.65", "O -3.02 -0.22 -2.85", "H 4.27 -1.66 -1.25", "H -3.67 -0.80 1.81", "H -3.78 1.42 -0.76", "Si 1.35 -2.31 -3.97", "O 0.65 -3.33 -2.92", "H 2.25 3.36 1.65", "C -3.07 -3.35 0.30", "H -0.38 4.20 1.31"]}, "reacted": {"shape": "three-dimensional", "distances_between_neighbours_ang": [2.57, 2.58, 2.6, 2.6, 2.73, 2.85, 2.86, 3.06, 3.2], "each_atom's_nearest_in_the_slab_ang": ["O 2.00, O 2.15", "O 2.21, Si 2.43", "C 2.23, O 2.32", "H 1.93, O 2.01", "H 1.82, O 2.12, C 2.18"], "heights_over_the_clean_slab's_highest_atom_but_H_ang": [-3.67, -2.37, -1.61, -1.83, -1.13], "slab_bonds_parted": {"C–Si": 2, "H–O": 1, "O–Si": 2}, "largest_move_of_a_slab_atom_but_H_ang": 4.69, "bader_charge_e": 4.77, "atoms'_Hirshfeld_moments_muB": [0.0, 0.4, 0.0, 0.1, 0.3], "moment_of_the_cell_muB": 1.0, "highest_filled_and_lowest_empty_level_on_the_mesh_from_the_vacuum_eV": [-3.66, -2.83], "distance_to_its_periodic_image_ang": 10.2, "atoms_from_its_middle_ang": ["Ta 0.44 0.46 -1.55", "Ta -1.39 -1.61 -0.25", "Ta -1.31 0.86 0.51", "Ta 1.09 -1.25 0.29", "Ta 1.16 1.53 0.99"], "nearest_slab_atoms_ang": ["H 2.09 0.00 1.37", "O -0.23 -0.38 -3.24", "O 2.26 -2.38 -0.90", "O 1.83 1.99 -0.96", "C 1.26 2.08 3.11", "O -1.73 -2.41 -2.28", "C -2.29 1.42 2.44", "H -0.01 3.37 0.47", "O -2.56 2.27 -0.85", "Si -0.72 -1.21 2.06", "Si -1.85 1.41 -2.13", "O -2.99 -3.60 -0.59", "H -3.13 2.01 2.03", "H 2.23 2.57 3.27", "H 1.22 1.21 3.77", "H 0.49 2.78 3.44", "H 0.98 4.26 1.72", "C 0.51 4.32 0.74", "H -1.71 2.08 3.09", "H 3.95 1.34 0.18", "H -2.75 0.65 3.06", "O 2.44 1.61 -3.40", "Si 2.25 2.80 -2.30", "H 3.95 -1.70 1.38", "O 2.64 -0.97 -3.17", "Si -3.03 -3.40 -2.21", "H -3.38 2.81 -0.84", "O -1.28 2.43 -3.30", "Si -0.57 -1.93 -3.37", "H 1.25 4.58 -0.02", "Si 2.21 -2.40 -2.50"]}}, "lone_adatom": {"binding_against_the_free_atom_eV": {"r²SCAN+rVV10": 0.84, "PBEsol": 0.85, "rev-vdW-DF2": 0.66}, "in_r²SCAN+rVV10": {"each_atom's_nearest_in_the_slab_ang": ["O 2.26"], "heights_over_the_clean_slab's_highest_atom_but_H_ang": [-1.78], "largest_move_of_a_slab_atom_but_H_ang": 0.27, "bader_charge_e": 0.21, "atoms'_Hirshfeld_moments_muB": [2.8], "moment_of_the_cell_muB": 3.0, "highest_filled_and_lowest_empty_level_on_the_mesh_from_the_vacuum_eV": [-3.28, -2.06]}}, "free_atom's_unpaired_electrons": {"r²SCAN+rVV10": 3.0, "PBEsol": 3.0, "rev-vdW-DF2": 3.0, "HSE06+D3(BJ)": 3.0}, "bulk_metal_cohesive_energy_eV": {"r²SCAN+rVV10": 8.3, "PBEsol": 8.93, "rev-vdW-DF2": 8.26}, "clean_slab_in_r²SCAN+rVV10": {"band_edges_from_the_vacuum_on_a_2x2_mesh_through_Gamma_eV": [-6.86, -0.93]}, "other_runs": "Those of the lone adatom, the clean slab and the other references are in this pair's record of two atoms, and each smaller cluster's in its own.", "notes_on_the_results": {"doubts": ["The lone adatom lies 1.8 Å below the slab's highest atom but H, and so in the surface or a hollow of it.", "Under the flat cluster of 4, a slab atom over 4.5 Å away moved by 2.1 Å, so its energy may include a change of the surface itself.", "An atom of the flat cluster of 4 lies 3.4 Å below the slab's highest atom but H, and so in the surface or a hollow of it.", "Under the heaped cluster of 4, a slab atom over 4.5 Å away moved by 0.6 Å, so its energy may include a change of the surface itself.", "An atom of the heaped cluster of 4 lies 1.9 Å below the slab's highest atom but H, and so in the surface or a hollow of it.", "Under the flat cluster, a slab atom over 4.5 Å away moved by 2.2 Å, so its energy may include a change of the surface itself.", "An atom of the flat cluster lies 2.9 Å below the slab's highest atom but H, and so in the surface or a hollow of it.", "Under the heaped cluster, a slab atom over 4.5 Å away moved by 1.6 Å, so its energy may include a change of the surface itself.", "An atom of the heaped cluster lies 2.7 Å below the slab's highest atom but H, and so in the surface or a hollow of it.", "The flat cluster lies down in the surface or beneath it, and the heaped one higher, so heaped less flat compares two places, and isn't a preference of shape.", "With 1, 2, 3, 4 and 5 Ta a reacted structure lies lower in r²SCAN+rVV10, so the intact ones that the energies use are only metastable."]}, "run_times": ["relaxations with a learned potential, and not DFT, 4 runs (165 atoms): 1 to 48 s each on one shared H100.", "search for a cluster's structures on the learned potential PET-MAD-S v1.6.0 (165 atoms): 2,659 s on 8 vCPUs (AMD EPYC).", "search for a cluster's structures on the learned potential PET-OMat-S v1.0.0 (165 atoms): 2,520 s on 8 vCPUs (AMD EPYC).", "r²SCAN+rVV10 points of a first look at a cluster (first steps chosen on PET-MAD-S v1.6.0, corrected to them), in the DFT code, 15 runs (165 atoms): 29 to 46 s each on one H100.", "r²SCAN+rVV10 points of a first look at a cluster (first steps chosen on PET-OMat-S v1.0.0, corrected to them), in the DFT code, 18 runs (165 atoms): 25 to 51 s each on one H100.", "r²SCAN+rVV10 points of a first look at a cluster, in the DFT code, 6 runs (165 atoms): 17 to 27 s each on one H100.", "r²SCAN+rVV10 points that relax a cluster (first steps chosen on PET-MAD-S v1.6.0, corrected to them), in the DFT code, 9 runs (165 atoms): 31 to 86 s each on one H100.", "r²SCAN+rVV10 points that relax a cluster, in the DFT code, 4 runs (165 atoms): 24 to 32 s each on one H100.", "r²SCAN+rVV10 points that relax a cluster, with the search for lower states (first steps chosen on PET-MAD-S v1.6.0, corrected to them), in the DFT code, 5 runs (165 atoms): 50 to 68 s each on one H100.", "r²SCAN+rVV10 points that relax a cluster, with the search for lower states, in the DFT code, 3 runs (165 atoms): 43 to 76 s each on one H100.", "search for a cluster's structures at the lone adatom's depth, on the learned potential PET-MAD-S v1.6.0, 3 runs (165 atoms): 687 to 888 s each on 16 vCPUs (AMD EPYC).", "search for a cluster's structures at the lone adatom's depth, on the learned potential PET-OMat-S v1.0.0, 3 runs (165 atoms): 646 to 699 s each on 16 vCPUs (AMD EPYC, Intel Xeon).", "r²SCAN+rVV10 points that relax a cluster (first steps chosen on PET-OMat-S v1.0.0, corrected to them), in the DFT code (165 atoms): 72 s on one H100.", "r²SCAN+rVV10 points that relax a cluster, with the search for lower states (first steps chosen on PET-OMat-S v1.0.0, corrected to them), in the DFT code (165 atoms): 86 s on one H100.", "PBEsol points that relax a cluster, with the search for lower states (first steps chosen on PET-MAD-S v1.6.0, corrected to them), in the DFT code, 2 runs (165 atoms): 63 to 155 s each on one H100.", "rev-vdW-DF2 points that relax a cluster, with the search for lower states (first steps chosen on PET-MAD-S v1.6.0, corrected to them), in the DFT code, 2 runs (165 atoms): 112 to 124 s each on one H100.", "r²SCAN+rVV10 single points of a cluster lifted off its slab, with the search for lower states, in the DFT code, 2 runs (5 atoms): 11 to 23 s each on one H100."]}